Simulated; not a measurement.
{"series": "Interstitials diffusing along the Σ5 (310)[001] symmetric tilt boundary of ZrN (rock salt)", "what_changes": "the moving element", "about": "These values are gathered from the members' own records, and the series may have further members that aren't given here. A pair of members is compared in the methods that have both. The methods disagree on it if two put it in opposite orders, each by more than any stated margin, and it's otherwise too close to tell if one is within that margin. Signs are counted likewise. A percentage is null where the mean size is within the margin. Agreement between methods doesn't show that they're right.", "quantities": [{"quantity": "migration barrier in the easiest direction, in eV", "methods_and_checks": ["r²SCAN forms and saddles in the DFT code, from a learned potential's search, with the other methods as single points on those structures, scaled to their own lattices. They're at 0 K, with one defect in a small periodic cell. Each migration barrier counts from the lowest state in its own cell, so a boundary that binds the mover can have a higher one than the crystal and still carry more. A migration barrier leaves out the cost of forming the defect. No antisites were sought. Too few measurements could be compared to pass or fail our migration barriers in conducting compounds. The mean error of r²SCAN was 1.56 eV for 3 loosely measured activation energies of guests in films of TiN (205% of their size, with all of ours too high). Such measurements disagree widely, and a film may have open gaps between its grains."], "members": [{"member": "the N interstitial", "note": "For the N interstitial, at the boundary: in r²SCAN, the cell without the defect is magnetic, which may be an artefact.", "r²SCAN": 2.1, "PBEsol": 2.16, "RPBE": 1.9}, {"member": "Cu as an interstitial", "note": "For Cu as an interstitial, at the boundary: in r²SCAN, the cell without the defect is magnetic, which may be an artefact.", "r²SCAN": 1.9, "PBEsol": 2.27, "RPBE": 1.82}], "agreement": {"margin": 0.05, "all methods": {"on_each_member's_sign": {"agree": 2, "disagree": 0}, "on_each_pair's_order": {"agree": 0, "disagree": 1}}, "PBEsol against r²SCAN": {"on_each_member's_sign": {"agree": 2, "disagree": 0}, "on_each_pair's_order": {"agree": 0, "disagree": 1}, "mean_difference": 0.215, "mean_absolute_difference_as_percent_of_the_mean_size": 10.8, "mean_absolute_difference_in_changes_between_members_as_percent_of_their_mean_size": 155.0}, "RPBE against r²SCAN": {"on_each_member's_sign": {"agree": 2, "disagree": 0}, "on_each_pair's_order": {"agree": 1, "disagree": 0}, "mean_difference": -0.14, "mean_absolute_difference_as_percent_of_the_mean_size": 7.0, "mean_absolute_difference_in_changes_between_members_as_percent_of_their_mean_size": 60.0}}}, {"quantity": "segregation energy of the lowest state, in eV (negative where it's bound)", "methods_and_checks": ["r²SCAN forms and saddles in the DFT code, from a learned potential's search, with the other methods as single points on those structures, scaled to their own lattices. They're at 0 K, with one defect in a small periodic cell. Each migration barrier counts from the lowest state in its own cell, so a boundary that binds the mover can have a higher one than the crystal and still carry more. A migration barrier leaves out the cost of forming the defect. No antisites were sought. Too few measurements could be compared to pass or fail our migration barriers in conducting compounds. The mean error of r²SCAN was 1.56 eV for 3 loosely measured activation energies of guests in films of TiN (205% of their size, with all of ours too high). Such measurements disagree widely, and a film may have open gaps between its grains."], "members": [{"member": "the N interstitial", "note": "For the N interstitial, at the boundary: in r²SCAN, the cell without the defect is magnetic, which may be an artefact.", "r²SCAN": -3.62, "PBEsol": -3.65, "RPBE": -3.4}, {"member": "Cu as an interstitial", "note": "For Cu as an interstitial, at the boundary: in r²SCAN, the cell without the defect is magnetic, which may be an artefact.", "r²SCAN": -6.09, "PBEsol": -6.21, "RPBE": -5.88}], "agreement": {"margin": 0.05, "all methods": {"on_each_member's_sign": {"agree": 2, "disagree": 0}, "on_each_pair's_order": {"agree": 1, "disagree": 0}}, "PBEsol against r²SCAN": {"on_each_member's_sign": {"agree": 2, "disagree": 0}, "on_each_pair's_order": {"agree": 1, "disagree": 0}, "mean_difference": -0.075, "mean_absolute_difference_as_percent_of_the_mean_size": 1.5, "mean_absolute_difference_in_changes_between_members_as_percent_of_their_mean_size": 3.6}, "RPBE against r²SCAN": {"on_each_member's_sign": {"agree": 2, "disagree": 0}, "on_each_pair's_order": {"agree": 1, "disagree": 0}, "mean_difference": 0.215, "mean_absolute_difference_as_percent_of_the_mean_size": 4.4, "mean_absolute_difference_in_changes_between_members_as_percent_of_their_mean_size": 0.4}}}, {"quantity": "migration barrier in the easiest direction less the perfect crystal's, in eV", "methods_and_checks": ["r²SCAN forms and saddles in the DFT code, from a learned potential's search, with the other methods as single points on those structures, scaled to their own lattices. They're at 0 K, with one defect in a small periodic cell. Each migration barrier counts from the lowest state in its own cell, so a boundary that binds the mover can have a higher one than the crystal and still carry more. A migration barrier leaves out the cost of forming the defect. No antisites were sought. Too few measurements could be compared to pass or fail our migration barriers in conducting compounds. The mean error of r²SCAN was 1.56 eV for 3 loosely measured activation energies of guests in films of TiN (205% of their size, with all of ours too high). Such measurements disagree widely, and a film may have open gaps between its grains."], "members": [{"member": "the N interstitial", "note": "For the N interstitial, at the boundary: in r²SCAN, the cell without the defect is magnetic, which may be an artefact.", "r²SCAN": 0.65, "PBEsol": 1.06, "RPBE": 0.66}, {"member": "Cu as an interstitial", "note": "For Cu as an interstitial, at the boundary: in r²SCAN, the cell without the defect is magnetic, which may be an artefact.", "PBEsol": 1.39}]}, {"quantity": "activation energy of that mover's dilute flux in the easiest direction less the perfect crystal's, in eV (with the segregation energy counted)", "methods_and_checks": ["r²SCAN forms and saddles in the DFT code, from a learned potential's search, with the other methods as single points on those structures, scaled to their own lattices. They're at 0 K, with one defect in a small periodic cell. Each migration barrier counts from the lowest state in its own cell, so a boundary that binds the mover can have a higher one than the crystal and still carry more. A migration barrier leaves out the cost of forming the defect. No antisites were sought. Too few measurements could be compared to pass or fail our migration barriers in conducting compounds. The mean error of r²SCAN was 1.56 eV for 3 loosely measured activation energies of guests in films of TiN (205% of their size, with all of ours too high). Such measurements disagree widely, and a film may have open gaps between its grains."], "members": [{"member": "the N interstitial", "note": "For the N interstitial, at the boundary: in r²SCAN, the cell without the defect is magnetic, which may be an artefact.", "r²SCAN": -2.96, "PBEsol": -2.59, "RPBE": -2.74}, {"member": "Cu as an interstitial", "note": "For Cu as an interstitial, at the boundary: in r²SCAN, the cell without the defect is magnetic, which may be an artefact.", "r²SCAN": -4.96, "PBEsol": -4.83, "RPBE": -4.77}], "agreement": {"margin": 0.05, "all methods": {"on_each_member's_sign": {"agree": 2, "disagree": 0}, "on_each_pair's_order": {"agree": 1, "disagree": 0}}, "PBEsol against r²SCAN": {"on_each_member's_sign": {"agree": 2, "disagree": 0}, "on_each_pair's_order": {"agree": 1, "disagree": 0}, "mean_difference": 0.25, "mean_absolute_difference_as_percent_of_the_mean_size": 6.3, "mean_absolute_difference_in_changes_between_members_as_percent_of_their_mean_size": 12.0}, "RPBE against r²SCAN": {"on_each_member's_sign": {"agree": 2, "disagree": 0}, "on_each_pair's_order": {"agree": 1, "disagree": 0}, "mean_difference": 0.205, "mean_absolute_difference_as_percent_of_the_mean_size": 5.2, "mean_absolute_difference_in_changes_between_members_as_percent_of_their_mean_size": 1.5}}}]}